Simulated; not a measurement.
{"material": "Pnma SnS(100) on I-42d MgSiAs₂(100)", "family": "junctions of semiconductors and insulators", "design": {"substrate": "MgSiAs2", "film": "SnS", "fit": 1}, "method": "One abrupt interface between two stoichiometric slabs in vacuum, at 0 K, with the film strained to the substrate. Indices are on the axes of each space group's standard setting. Each crystal was relaxed beforehand in r²SCAN+rVV10 in VASP. The learned potential PET-MAD ranked its faces and endings, and with D3 chose the arrangement, and but for magnetic metals and some other magnets set the film's thinning and inner displacements and each slab's far face, which DFT holds as they are. r²SCAN+rVV10 in our DFT code (PAW, 480 eV, dipole correction) relaxed up to 6 Å on each side of the interface, and the same atoms of each slab alone, for up to three pairs of endings. The values are those of the pair with the highest work of separation less the cost of its two cuts, which is the potential's less what the bare slabs gain in DFT. Band edges are those of the unstrained bulk crystals in HSE06, plus any spin–orbit shift from r²SCAN in VASP, lined up by the atoms' potentials in each slab's middle, and followed to the interface along any field there.", "check_against_measurements": {"summary": "The valence offsets were compared with published measurements on 103 pairs, whatever face was measured, and the conduction offsets on 40, many of them derived from measured gaps. They were 0.91 and 0.93 eV off (root mean square). Half of the valence offsets were within 0.38 eV, but 19 missed by over 1 eV, and the worst by 3.9 eV. Sorted afterwards, those with a face that is said to be made neutral by a partly filled plane, or with a warning of a field, did no better than predicting no change, and those with a gap of over 6 eV were about 1.2 eV off. The work and the dipole are unchecked. About a fifth of the library was added after this comparison: most of its magnets, ordered alloys and semimetals, every crystal of over 24 atoms, and those with Pr, Nd or a noble gas.", "properties": {"valence offset": {"bar": "missed, with a mean error in a change of 0.92 eV, against a bar of 0.35 and 1.76 for predicting no change", "least_change_taken_as_resolved": "0.95 eV"}, "conduction offset": {"bar": "missed, with a mean error in a change of 0.70 eV, against a bar of 0.35 and 1.42 for predicting no change", "least_change_taken_as_resolved": "0.95 eV"}}}, "warnings": ["Nothing tests how far the two crystals would react in time, or whether this interface could be grown. Other faces, endings or oxygen contents can give very different values."], "caution": "Some of these results are doubtful; see the notes after them.", "substrate": {"formula": "MgSiAs2", "space_group": "I-42d", "lattice_lengths_A": [5.901, 5.901, 10.67], "face": "(100)", "cells_in_the_ending": 1, "outer_planes_before_relaxing": "MgSi, As₃ at 1.4 Å, As at 1.7 Å, Mg₂Si₂ at 3.0 Å (the cut goes through a plane of Mg₂Si₂, and leaves it partly filled, with MgSi)", "on_the_relaxed_bare_face": "each element's outermost atom lies at a depth of 0.0 Å for Mg, 0.3 Å for As and 1.0 Å for Si", "hse06_gap_eV": 1.76, "r2scan_rvv10_gap_without_spin_orbit_coupling_eV": 1.47, "spin_orbit_coupling_included": true, "bare_ionisation_energy_eV": 5.32, "bare_electron_affinity_eV": 3.56}, "film": {"formula": "SnS", "space_group": "Pnma", "lattice_lengths_A": [11.164, 3.962, 4.426], "face": "(100)", "cells_in_the_ending": 1, "outer_planes_before_relaxing": "Sn, S at 0.3 Å, S at 2.6 Å, Sn at 2.9 Å", "on_the_relaxed_bare_face": "each element's outermost atom lies at a depth of 0.0 Å for Sn and 0.4 Å for S", "note": "The lattice lengths are the unstrained crystal's, and the bare levels the strained film's.", "hse06_gap_eV": 1.23, "r2scan_rvv10_gap_without_spin_orbit_coupling_eV": 1.05, "spin_orbit_coupling_included": true, "bare_ionisation_energy_eV": 4.77, "bare_electron_affinity_eV": 3.54}, "fit": "7 cells of SnS(100) on 2 of MgSiAs₂(100), with [011] along [010], in 125.9 Å² and 240 atoms; the film is strained by +3.9% and −1.2% in the plane and −0.9% along its normal", "values": {"valence_offset_eV": -0.48, "conduction_offset_eV": -1.0, "work_of_separation_J_per_m2": 0.59, "shortest_distance_across_A": 2.14, "interface_dipole_eV": -1.03, "alignment": "staggered (type II), with the lower conduction edge in SnS and the higher valence edge in MgSiAs₂"}, "standard_errors": {}, "definitions": {"valence_offset_eV": "The film's valence edge less the substrate's.", "conduction_offset_eV": "The film's conduction edge less the substrate's.", "work_of_separation_J_per_m2": "The energy to part the interface into two relaxed slabs, with the film still strained.", "shortest_distance_across_A": "The shortest distance between an atom of the substrate and one of the film.", "interface_dipole_eV": "How far joining raises the film's levels against the substrate's, from where a common vacuum level puts them."}, "search": ["the learned potential PET-MAD, with D3's dispersion, relaxed 64 placings of 2 pairs of endings, and has a work of separation of 0.63 J/m² for this one", "MgSiAs₂ ends, before relaxing and in one cell of its face, in MgSi, As₃ at 1.4 Å, As at 1.7 Å, Mg₂Si₂ at 3.0 Å (the cut goes through a plane of Mg₂Si₂, and leaves it partly filled, with MgSi)", "SnS ends, before relaxing and in one cell of its face, in Sn, S at 0.3 Å, S at 2.6 Å, Sn at 2.9 Å"], "other_endings": ["in the same DFT with MgSiAs₂ ending in As₂, Mg₂Si₂ at 1.5 Å, As₃ at 2.9 Å (the cut goes through a plane of As₄, and leaves it partly filled, with As₂), which ranks 0.15 J/m² behind: valence offset −0.08 eV, conduction offset −0.60 eV, dipole −0.84 eV and work of separation 0.34 J/m², with a bare ionisation energy of 5.53 eV for MgSiAs₂ and S–Mg nearest across (its joined cell's furthest atom, of S, moved 2.00 Å; less sure, for a rearranged joined cell)"], "bonding": "shortest distance across 2.14 Å (S–Si, the film's atom first); contacts within 1.17 times their covalent radii and 0.7 Å of both atoms' shortest: S–Si 1.6 per nm² at 2.14–2.17 Å, S–Mg 1.6 per nm² at 2.53–2.60 Å, Sn–As 2.4 per nm² at 2.77–2.84 Å, Sn–Mg 0.8 per nm² at 3.14 Å", "structure": {"cell_A": [[5.901, 0.0, 0.0], [0.0, 21.339, 0.0], [0.0, 0.0, 60.48]], "symbols": "Mg Si As As As As Mg Mg Si Si As As As As Mg Mg Si Si As As As As Mg Mg Si Si As As As As Mg Mg Si Si As As As As Mg Mg Si Si As As As As Mg Mg Si Si As As As As Mg Mg Si Si As As As As Mg Si Mg Si As As As As Mg Mg Si Si As As As As Mg Mg Si Si As As As As Mg Mg Si Si As As As As Mg Mg Si Si As As As As Mg Mg Si Si As As As As Mg Mg Si Si As As As As Mg Mg Si Si As As As As Mg Si Sn S S Sn Sn S S Sn Sn S S Sn Sn S S Sn Sn S S Sn Sn S S Sn Sn S S Sn Sn S S Sn Sn S S Sn Sn S S Sn Sn S S Sn Sn S S Sn Sn S S Sn Sn S S Sn Sn S S Sn Sn S S Sn Sn S S Sn Sn S S Sn Sn S S Sn Sn S S Sn Sn S S Sn Sn S S Sn Sn S S Sn Sn S S Sn Sn S S Sn Sn S S Sn Sn S S Sn Sn S S Sn", "substrate_atoms": 128, "positions_from_the_learned_potential_A": [[0.41, 21.05, 9.38], [5.18, 6.38, 7.78], [5.11, 4.64, 9.27], [0.96, 6.45, 9.49], [2.06, 1.56, 9.26], [4.19, 9.03, 9.56], [3.01, 5.28, 10.81], [0.19, 2.61, 10.81], [2.95, 0.05, 10.81], [5.77, 7.96, 11.0], [1.45, 9.34, 12.12], [4.25, 1.35, 12.34], [4.56, 6.62, 12.45], [1.49, 4.01, 12.57], [0.0, 0.0, 13.85], [2.95, 8.0, 13.85], [0.0, 5.33, 13.85], [2.95, 2.67, 13.85], [4.43, 4.0, 15.11], [1.26, 6.67, 15.32], [1.69, 1.33, 15.32], [4.43, 9.34, 15.53], [2.95, 5.33, 16.8], [0.0, 2.67, 16.8], [2.95, 0.0, 16.8], [0.0, 8.0, 16.8], [1.48, 9.34, 18.06], [4.21, 1.33, 18.27], [4.64, 6.67, 18.27], [1.48, 4.0, 18.48], [0.0, 0.0, 19.75], [2.95, 8.0, 19.75], [0.0, 5.33, 19.75], [2.95, 2.67, 19.75], [4.43, 4.0, 21.01], [1.26, 6.67, 21.22], [1.69, 1.33, 21.22], [4.43, 9.34, 21.43], [2.95, 5.33, 22.7], [0.0, 2.67, 22.7], [2.95, 0.0, 22.7], [0.0, 8.0, 22.7], [1.48, 9.34, 23.96], [4.21, 1.33, 24.17], [4.64, 6.67, 24.17], [1.48, 4.0, 24.38], [0.0, 0.0, 25.65], [2.95, 8.0, 25.65], [0.0, 5.33, 25.65], [2.95, 2.67, 25.65], [4.41, 4.02, 26.94], [1.25, 6.68, 27.13], [1.71, 1.32, 27.09], [4.45, 9.3, 27.25], [2.99, 5.48, 28.68], [0.03, 2.61, 28.57], [2.93, 21.25, 28.52], [5.88, 8.01, 28.63], [1.32, 9.56, 29.8], [4.36, 1.03, 30.07], [4.69, 6.76, 30.18], [1.33, 4.13, 30.27], [3.72, 9.04, 30.96], [2.96, 2.7, 30.8], [0.41, 10.38, 9.38], [5.18, 17.05, 7.78], [5.11, 15.31, 9.27], [0.96, 17.12, 9.49], [2.06, 12.23, 9.26], [4.19, 19.7, 9.56], [3.01, 15.95, 10.81], [0.19, 13.28, 10.81], [2.95, 10.72, 10.81], [5.77, 18.63, 11.0], [1.45, 20.01, 12.12], [4.25, 12.02, 12.34], [4.56, 17.29, 12.45], [1.49, 14.68, 12.57], [0.0, 10.67, 13.85], [2.95, 18.67, 13.85], [0.0, 16.0, 13.85], [2.95, 13.34, 13.85], [4.43, 14.67, 15.11], [1.26, 17.34, 15.32], [1.69, 12.0, 15.32], [4.43, 20.01, 15.53], [2.95, 16.0, 16.8], [0.0, 13.34, 16.8], [2.95, 10.67, 16.8], [0.0, 18.67, 16.8], [1.48, 20.01, 18.06], [4.21, 12.0, 18.27], [4.64, 17.34, 18.27], [1.48, 14.67, 18.48], [0.0, 10.67, 19.75], [2.95, 18.67, 19.75], [0.0, 16.0, 19.75], [2.95, 13.34, 19.75], [4.43, 14.67, 21.01], [1.26, 17.34, 21.22], [1.69, 12.0, 21.22], [4.43, 20.01, 21.43], [2.95, 16.0, 22.7], [0.0, 13.34, 22.7], [2.95, 10.67, 22.7], [0.0, 18.67, 22.7], [1.48, 20.01, 23.96], [4.21, 12.0, 24.17], [4.64, 17.34, 24.17], [1.48, 14.67, 24.38], [0.0, 10.67, 25.65], [2.95, 18.67, 25.65], [0.0, 16.0, 25.65], [2.95, 13.34, 25.65], [4.4, 14.66, 26.95], [1.26, 17.34, 27.13], [1.67, 12.03, 27.08], [4.45, 19.96, 27.28], [2.98, 16.12, 28.69], [5.85, 13.22, 28.62], [2.91, 10.59, 28.43], [5.84, 18.62, 28.65], [1.3, 20.17, 29.87], [4.24, 11.59, 30.14], [4.84, 17.2, 30.19], [1.34, 14.62, 30.37], [3.27, 18.98, 31.07], [2.48, 12.78, 31.07], [1.61, 1.48, 52.7], [4.92, 1.9, 52.34], [1.96, 1.88, 50.15], [4.54, 1.48, 49.8], [0.79, 0.7, 47.17], [3.36, 0.28, 46.81], [0.41, 0.28, 44.59], [3.74, 0.7, 44.23], [1.59, 1.42, 41.63], [4.92, 1.84, 41.28], [1.97, 1.84, 39.05], [4.54, 1.42, 38.69], [0.81, 0.82, 36.06], [3.41, 0.36, 35.8], [0.51, 0.57, 33.49], [3.82, 0.34, 33.15], [4.14, 19.77, 52.7], [1.55, 20.19, 52.34], [4.49, 20.17, 50.15], [1.17, 19.77, 49.8], [3.32, 18.99, 47.17], [5.89, 18.57, 46.81], [2.94, 18.57, 44.59], [0.37, 18.99, 44.23], [4.12, 19.72, 41.63], [1.55, 20.13, 41.28], [4.5, 20.13, 39.05], [1.17, 19.72, 38.69], [3.4, 19.14, 36.29], [0.01, 18.73, 35.82], [2.76, 18.53, 33.5], [0.24, 19.09, 33.18], [3.29, 13.67, 52.7], [0.71, 14.09, 52.34], [3.65, 14.08, 50.15], [0.33, 13.67, 49.8], [2.48, 12.89, 47.17], [5.05, 12.47, 46.81], [2.1, 12.47, 44.59], [5.43, 12.9, 44.23], [3.28, 13.62, 41.63], [0.71, 14.03, 41.28], [3.66, 14.04, 39.05], [0.33, 13.62, 38.69], [2.71, 12.97, 36.12], [5.07, 12.49, 35.43], [1.72, 12.28, 32.99], [5.47, 13.81, 32.4], [0.77, 16.72, 52.7], [4.08, 17.14, 52.34], [1.12, 17.12, 50.15], [3.7, 16.72, 49.8], [5.85, 15.94, 47.17], [2.52, 15.52, 46.81], [5.47, 15.52, 44.59], [2.9, 15.94, 44.23], [0.75, 16.67, 41.63], [4.08, 17.08, 41.28], [1.13, 17.08, 39.05], [3.7, 16.67, 38.69], [0.12, 16.06, 36.17], [2.77, 15.6, 35.83], [0.09, 16.06, 33.55], [2.7, 15.94, 33.21], [2.45, 7.58, 52.7], [5.77, 7.99, 52.34], [2.81, 7.98, 50.15], [5.39, 7.57, 49.8], [1.63, 6.8, 47.17], [4.2, 6.38, 46.81], [1.25, 6.38, 44.59], [4.58, 6.8, 44.23], [2.43, 7.52, 41.63], [5.76, 7.94, 41.28], [2.82, 7.94, 39.05], [5.39, 7.52, 38.69], [1.78, 6.79, 36.05], [4.38, 6.45, 35.9], [1.67, 6.47, 33.43], [4.78, 6.44, 33.04], [5.82, 10.63, 52.7], [3.24, 11.04, 52.34], [0.28, 11.03, 50.15], [2.86, 10.62, 49.8], [5.01, 9.85, 47.17], [1.68, 9.42, 46.81], [4.62, 9.42, 44.59], [2.05, 9.85, 44.23], [5.81, 10.57, 41.63], [3.24, 10.99, 41.28], [0.29, 10.99, 39.05], [2.86, 10.57, 38.69], [5.02, 9.93, 36.01], [1.71, 9.46, 35.71], [4.85, 9.09, 33.31], [1.52, 9.27, 33.12], [4.98, 4.53, 52.7], [2.39, 4.94, 52.34], [5.34, 4.93, 50.15], [2.01, 4.52, 49.8], [4.16, 3.75, 47.17], [0.83, 3.33, 46.81], [3.78, 3.33, 44.59], [1.21, 3.75, 44.23], [4.96, 4.47, 41.63], [2.39, 4.89, 41.28], [5.34, 4.89, 39.05], [2.02, 4.47, 38.69], [4.44, 3.98, 36.57], [0.98, 3.46, 35.91], [3.39, 2.95, 32.91], [0.81, 3.82, 33.12]], "relaxed_positions_A": [[0.41, 21.05, 9.38], [5.18, 6.38, 7.78], [5.11, 4.64, 9.27], [0.96, 6.45, 9.49], [2.06, 1.56, 9.26], [4.19, 9.03, 9.56], [3.01, 5.28, 10.81], [0.19, 2.61, 10.81], [2.95, 0.05, 10.81], [5.77, 7.96, 11.0], [1.45, 9.34, 12.12], [4.25, 1.35, 12.34], [4.56, 6.62, 12.45], [1.49, 4.01, 12.57], [0.0, 0.0, 13.85], [2.95, 8.0, 13.85], [0.0, 5.33, 13.85], [2.95, 2.67, 13.85], [4.43, 4.0, 15.11], [1.26, 6.67, 15.32], [1.69, 1.33, 15.32], [4.43, 9.34, 15.53], [2.95, 5.33, 16.8], [0.0, 2.67, 16.8], [2.95, 0.0, 16.8], [0.0, 8.0, 16.8], [1.48, 9.34, 18.06], [4.21, 1.33, 18.27], [4.64, 6.67, 18.27], [1.48, 4.0, 18.48], [0.0, 0.0, 19.75], [2.95, 8.0, 19.75], [0.0, 5.33, 19.75], [2.95, 2.67, 19.75], [4.43, 4.0, 21.01], [1.26, 6.67, 21.22], [1.69, 1.33, 21.22], [4.43, 9.34, 21.43], [2.95, 5.33, 22.7], [0.0, 2.67, 22.7], [2.95, 0.0, 22.7], [0.0, 8.0, 22.7], [1.48, 9.34, 23.96], [4.21, 1.33, 24.17], [4.64, 6.67, 24.17], [1.48, 4.0, 24.38], [0.0, 0.0, 25.65], [2.95, 8.0, 25.65], [0.0, 5.33, 25.65], [2.95, 2.67, 25.65], [4.41, 4.02, 26.95], [1.26, 6.68, 27.14], [1.71, 1.32, 27.1], [4.45, 9.3, 27.26], [3.0, 5.49, 28.68], [0.01, 2.61, 28.58], [2.92, 21.24, 28.53], [5.9, 8.02, 28.63], [1.36, 9.55, 29.82], [4.32, 1.03, 30.1], [4.72, 6.74, 30.19], [1.32, 4.13, 30.28], [3.75, 9.04, 30.94], [2.96, 2.71, 30.82], [0.41, 10.38, 9.38], [5.18, 17.05, 7.78], [5.11, 15.31, 9.27], [0.96, 17.12, 9.49], [2.06, 12.23, 9.26], [4.19, 19.7, 9.56], [3.01, 15.95, 10.81], [0.19, 13.28, 10.81], [2.95, 10.72, 10.81], [5.77, 18.63, 11.0], [1.45, 20.01, 12.12], [4.25, 12.02, 12.34], [4.56, 17.29, 12.45], [1.49, 14.68, 12.57], [0.0, 10.67, 13.85], [2.95, 18.67, 13.85], [0.0, 16.0, 13.85], [2.95, 13.34, 13.85], [4.43, 14.67, 15.11], [1.26, 17.34, 15.32], [1.69, 12.0, 15.32], [4.43, 20.01, 15.53], [2.95, 16.0, 16.8], [0.0, 13.34, 16.8], [2.95, 10.67, 16.8], [0.0, 18.67, 16.8], [1.48, 20.01, 18.06], [4.21, 12.0, 18.27], [4.64, 17.34, 18.27], [1.48, 14.67, 18.48], [0.0, 10.67, 19.75], [2.95, 18.67, 19.75], [0.0, 16.0, 19.75], [2.95, 13.34, 19.75], [4.43, 14.67, 21.01], [1.26, 17.34, 21.22], [1.69, 12.0, 21.22], [4.43, 20.01, 21.43], [2.95, 16.0, 22.7], [0.0, 13.34, 22.7], [2.95, 10.67, 22.7], [0.0, 18.67, 22.7], [1.48, 20.01, 23.96], [4.21, 12.0, 24.17], [4.64, 17.34, 24.17], [1.48, 14.67, 24.38], [0.0, 10.67, 25.65], [2.95, 18.67, 25.65], [0.0, 16.0, 25.65], [2.95, 13.34, 25.65], [4.41, 14.66, 26.95], [1.26, 17.34, 27.14], [1.68, 12.02, 27.08], [4.45, 19.96, 27.3], [3.01, 16.13, 28.66], [5.85, 13.21, 28.61], [2.91, 10.6, 28.44], [5.85, 18.61, 28.65], [1.29, 20.18, 29.89], [4.26, 11.57, 30.15], [4.87, 17.17, 30.21], [1.4, 14.59, 30.37], [3.24, 18.92, 31.04], [2.52, 12.76, 31.11], [1.58, 1.46, 52.71], [4.9, 1.88, 52.34], [1.94, 1.86, 50.15], [4.51, 1.46, 49.8], [0.76, 0.68, 47.17], [3.33, 0.26, 46.81], [0.38, 0.26, 44.59], [3.71, 0.69, 44.23], [1.56, 1.41, 41.64], [4.89, 1.82, 41.28], [1.95, 1.82, 39.06], [4.52, 1.41, 38.7], [0.8, 0.82, 36.08], [3.4, 0.36, 35.83], [0.5, 0.53, 33.52], [3.79, 0.38, 33.15], [4.11, 19.75, 52.71], [1.52, 20.17, 52.34], [4.47, 20.15, 50.15], [1.14, 19.75, 49.8], [3.29, 18.97, 47.17], [5.86, 18.55, 46.81], [2.91, 18.55, 44.59], [0.34, 18.98, 44.23], [4.09, 19.7, 41.64], [1.52, 20.11, 41.28], [4.47, 20.12, 39.06], [1.14, 19.7, 38.7], [3.39, 19.14, 36.25], [0.01, 18.73, 35.82], [2.8, 18.54, 33.5], [0.26, 19.12, 33.15], [3.27, 13.66, 52.71], [0.68, 14.07, 52.34], [3.62, 14.06, 50.15], [0.3, 13.65, 49.8], [2.45, 12.88, 47.17], [5.02, 12.46, 46.81], [2.07, 12.46, 44.59], [5.4, 12.88, 44.23], [3.25, 13.6, 41.64], [0.68, 14.02, 41.28], [3.63, 14.02, 39.06], [0.3, 13.6, 38.7], [2.73, 12.98, 36.32], [5.03, 12.48, 35.52], [1.69, 12.32, 33.03], [5.48, 13.88, 32.33], [0.74, 16.71, 52.71], [4.05, 17.12, 52.34], [1.09, 17.11, 50.15], [3.67, 16.7, 49.8], [5.82, 15.93, 47.17], [2.49, 15.5, 46.81], [5.44, 15.5, 44.59], [2.87, 15.93, 44.23], [0.72, 16.65, 41.64], [4.05, 17.07, 41.28], [1.1, 17.07, 39.06], [3.67, 16.65, 38.7], [0.11, 16.07, 36.17], [2.74, 15.59, 35.88], [0.07, 16.08, 33.58], [2.7, 15.91, 33.26], [2.42, 7.56, 52.71], [5.74, 7.98, 52.34], [2.78, 7.96, 50.15], [5.36, 7.56, 49.8], [1.61, 6.78, 47.17], [4.18, 6.36, 46.81], [1.22, 6.36, 44.59], [4.56, 6.78, 44.23], [2.41, 7.5, 41.64], [5.74, 7.92, 41.28], [2.79, 7.92, 39.06], [5.36, 7.5, 38.7], [1.76, 6.8, 36.05], [4.36, 6.47, 35.94], [1.63, 6.49, 33.44], [4.78, 6.48, 33.0], [5.8, 10.61, 52.71], [3.21, 11.02, 52.34], [0.25, 11.01, 50.15], [2.83, 10.6, 49.8], [4.98, 9.83, 47.17], [1.65, 9.41, 46.81], [4.6, 9.41, 44.59], [2.03, 9.83, 44.23], [5.78, 10.55, 41.64], [3.21, 10.97, 41.28], [0.26, 10.97, 39.06], [2.83, 10.55, 38.7], [5.0, 9.93, 36.01], [1.68, 9.48, 35.74], [4.82, 9.14, 33.31], [1.51, 9.37, 33.12], [4.95, 4.51, 52.71], [2.37, 4.93, 52.34], [5.31, 4.91, 50.15], [1.99, 4.51, 49.8], [4.13, 3.73, 47.17], [0.8, 3.31, 46.81], [3.75, 3.31, 44.59], [1.18, 3.73, 44.23], [4.93, 4.46, 41.64], [2.36, 4.87, 41.28], [5.32, 4.87, 39.06], [1.99, 4.46, 38.7], [4.43, 3.99, 36.57], [0.96, 3.45, 35.94], [3.42, 3.02, 32.91], [0.86, 3.89, 33.08]], "largest_force_eV_per_A": 0.048}, "notes_on_the_results": {"known_limit": "Our DFT code often warns that a k-mesh, which is shifted off Γ, lacks the crystal's symmetry. For 107 bulk crystals with that warning, the HSE06 gaps were within 0.1 eV of VASP's. Its effect on the slabs is untested. ", "warnings": ["MgSiAs₂'s bare levels, and so the dipole, are those of its partly filled plane, and may be far from a real surface's. So may the line-up, where the crystals hardly bond.", "The joined cell has rearranged, moving an atom of Mg in MgSiAs₂ by 1.4 Å and an atom of Sn in SnS by 1.3 Å, and another search could end elsewhere.", "Alone, the slab of MgSiAs₂ has rearranged, moving an atom of Si by 2.0 Å. Its bare levels are that slab's, and the work is measured against it."]}, "run_times": ["structure search with the learned potential PET-MAD and D3 (240 atoms): 741 s on 16 vCPUs (AMD EPYC).", "r²SCAN+rVV10 potentials and edges of a bulk crystal in our DFT code, 2 runs (8 atoms): 8 to 14 s each on 16 vCPUs (Intel Xeon).", "HSE06 band edges of a bulk crystal in our DFT code, 2 runs (8 atoms): 16 to 20 s each on 16 vCPUs (AMD EPYC, Intel Xeon).", "r²SCAN+rVV10 relaxation of a slab in our DFT code, 2 runs (240 atoms): 1,299 to 2,277 s each on 60 vCPUs (Intel Xeon).", "r²SCAN+rVV10 single point of a slab in our DFT code, 2 runs (240 atoms): 445 to 641 s each on 60 vCPUs (Intel Xeon).", "r²SCAN+rVV10 relaxation of a slab in our DFT code, 3 runs (112 to 128 atoms): 179 to 278 s each on 16 vCPUs (AMD EPYC).", "r²SCAN+rVV10 single point of a slab in our DFT code, 3 runs (112 to 128 atoms): 90 to 147 s each on 16 vCPUs (AMD EPYC)."]}